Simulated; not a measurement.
{"material": "P-3m1 SnS₂(0001) on R-3m Bi₂Te₂Se(0001)", "family": "junctions of semiconductors and insulators", "design": {"substrate": "Bi2Te2Se", "film": "SnS2", "fit": 1}, "method": "One abrupt interface between two stoichiometric slabs in vacuum, at 0 K, with the film strained to the substrate. Indices are on the axes of each space group's standard setting. Each crystal was relaxed beforehand in r²SCAN+rVV10 in VASP. The learned potential PET-MAD ranked its faces and endings, and with D3 chose the arrangement, and but for magnetic metals and some other magnets set the film's thinning and inner displacements and each slab's far face, which DFT holds as they are. r²SCAN+rVV10 in our DFT code (PAW, 480 eV, dipole correction) relaxed up to 6 Å on each side of the interface, and the same atoms of each slab alone, for up to three pairs of endings. The values are those of the pair with the highest work of separation less the cost of its two cuts, which is the potential's less what the bare slabs gain in DFT. Band edges are those of the unstrained bulk crystals in HSE06, plus any spin–orbit shift, lined up by the atoms' potentials in each slab's middle, and followed to the interface along any field there. The spin–orbit shifts of Bi₂Te₂Se are HSE06's own, on that build. They're how far the whole zone's edges move, against the mean potential, when the coupling is turned on. The spin–orbit shifts of SnS₂ are from r²SCAN in VASP.", "check_against_measurements": {"summary": "The valence offsets were compared with published measurements on 103 pairs, whatever face was measured, and the conduction offsets on 40, many of them derived from measured gaps. They were 0.91 and 0.93 eV off (root mean square). Half of the valence offsets were within 0.38 eV, but 19 missed by over 1 eV, and the worst by 3.9 eV. Sorted afterwards, those with a face that is said to be made neutral by a partly filled plane, or with a warning of a field, did no better than predicting no change, and those with a gap of over 6 eV were about 1.2 eV off. The work and the dipole are unchecked. About a fifth of the library was added after this comparison: most of its magnets, ordered alloys and semimetals, every crystal of over 24 atoms, and those with Pr, Nd or a noble gas.", "properties": {"valence offset": {"bar": "missed, with a mean error in a change of 0.92 eV, against a bar of 0.35 and 1.76 for predicting no change", "least_change_taken_as_resolved": "0.95 eV"}, "conduction offset": {"bar": "missed, with a mean error in a change of 0.70 eV, against a bar of 0.35 and 1.42 for predicting no change", "least_change_taken_as_resolved": "0.95 eV"}}}, "known_limit": "Our DFT code often warns that a k-mesh, which is shifted off Γ, lacks the crystal's symmetry. For 107 bulk crystals with that warning, the HSE06 gaps were within 0.1 eV of VASP's. Its effect on the slabs is untested.", "warnings": ["Nothing tests how far the two crystals would react in time, or whether this interface could be grown. Other faces, endings or oxygen contents can give very different values."], "caution": "Some of these results are doubtful; see the notes after them.", "substrate": {"formula": "Bi2Te2Se", "space_group": "R-3m", "lattice_lengths_A": [4.306, 4.306, 30.945], "face": "(0001)", "cells_in_the_ending": 1, "outer_planes_before_relaxing": "Te, Bi at 1.8 Å", "on_the_relaxed_bare_face": "each element's outermost atom lies at a depth of 0.0 Å for Te, 1.8 Å for Bi and 3.6 Å for Se", "hse06_gap_eV": 0.24, "r2scan_rvv10_gap_without_spin_orbit_coupling_eV": 0.54, "spin_orbit_coupling_included": true, "bare_ionisation_energy_eV": 5.41, "bare_electron_affinity_eV": 5.17}, "film": {"formula": "SnS2", "space_group": "P-3m1", "lattice_lengths_A": [3.664, 3.664, 5.928], "face": "(0001)", "cells_in_the_ending": 1, "outer_planes_before_relaxing": "S, Sn at 1.5 Å, S at 2.9 Å", "on_the_relaxed_bare_face": "each element's outermost atom lies at a depth of 0.0 Å for S and 1.4 Å for Sn", "note": "The lattice lengths are the unstrained crystal's, and the bare levels the strained film's.", "hse06_gap_eV": 2.27, "r2scan_rvv10_gap_without_spin_orbit_coupling_eV": 1.69, "spin_orbit_coupling_included": true, "bare_ionisation_energy_eV": 7.36, "bare_electron_affinity_eV": 5.09}, "fit": "4 cells of SnS₂(0001) on 3 of Bi₂Te₂Se(0001), with [2-1-10] along [10-10], in 48.2 Å² and 93 atoms; the film is strained by +1.8% and +1.8% in the plane and −1.3% along its normal", "values": {"valence_offset_eV": -1.78, "conduction_offset_eV": 0.25, "work_of_separation_J_per_m2": 0.22, "shortest_distance_across_A": 3.58, "interface_dipole_eV": 0.17, "alignment": "straddling (type I), with the lower conduction edge in Bi₂Te₂Se and the higher valence edge in Bi₂Te₂Se"}, "standard_errors": {}, "definitions": {"valence_offset_eV": "The film's valence edge less the substrate's.", "conduction_offset_eV": "The film's conduction edge less the substrate's.", "work_of_separation_J_per_m2": "The energy to part the interface into two relaxed slabs, with the film still strained.", "shortest_distance_across_A": "The shortest distance between an atom of the substrate and one of the film.", "interface_dipole_eV": "How far joining raises the film's levels against the substrate's, from where a common vacuum level puts them."}, "search": ["the learned potential PET-MAD, with D3's dispersion, relaxed 32 placings, and has a work of separation of 0.28 J/m² for this one", "Bi₂Te₂Se ends, before relaxing and in one cell of its face, in Te, Bi at 1.8 Å", "SnS₂ ends, before relaxing and in one cell of its face, in S, Sn at 1.5 Å, S at 2.9 Å"], "other_endings": [], "bonding": "shortest distance across 3.58 Å (S–Te, the film's atom first); contacts within 1.17 times their covalent radii and 0.7 Å of both atoms' shortest: none", "structure": {"cell_A": [[0.0, 7.459, 0.0], [-6.459, -3.729, 0.0], [0.0, 0.0, 64.8]], "symbols": "Te Bi Se Bi Te Te Bi Se Bi Te Te Bi Se Bi Te Te Bi Se Bi Te Te Bi Se Bi Te Te Bi Se Bi Te Te Bi Se Bi Te Te Bi Se Bi Te Te Bi Se Bi Te S Sn S S Sn S S Sn S S Sn S S Sn S S Sn S S Sn S S Sn S S Sn S S Sn S S Sn S S Sn S S Sn S S Sn S S Sn S S Sn S", "substrate_atoms": 45, "positions_from_the_learned_potential_A": [[-4.3, 0.0, 6.63], [-2.15, 1.25, 8.39], [-4.3, 2.49, 10.24], [-0.0, 0.0, 12.07], [-2.15, 1.24, 13.83], [-4.31, 2.49, 16.94], [-0.0, 0.0, 18.7], [-2.15, 1.24, 20.54], [-4.31, 2.49, 22.39], [-2.15, 3.73, 24.15], [-2.15, 1.24, 27.25], [-4.31, 2.49, 29.01], [-4.33, -0.01, 30.82], [-2.17, 1.24, 32.67], [-4.28, 2.46, 34.45], [-6.45, 3.73, 6.63], [-4.3, -2.48, 8.39], [-6.45, -1.24, 10.24], [-2.15, 3.73, 12.07], [-4.31, -2.49, 13.83], [-6.46, -1.24, 16.94], [-2.15, 3.73, 18.7], [-4.31, -2.49, 20.54], [-0.0, 2.49, 22.39], [-4.31, -0.0, 24.15], [-4.31, -2.49, 27.25], [-0.0, 2.49, 29.01], [-6.45, 3.72, 30.82], [-4.32, 4.96, 32.72], [-0.04, 2.46, 34.44], [-2.14, 3.73, 6.63], [-6.45, 1.25, 8.39], [-2.15, -1.24, 10.24], [-4.31, 0.0, 12.07], [-0.0, 4.97, 13.83], [-2.15, -1.24, 16.94], [-4.31, 0.0, 18.7], [-0.0, 4.97, 20.54], [-2.15, -1.24, 22.39], [-0.0, -0.0, 24.15], [-6.46, 1.24, 27.25], [-2.15, -1.24, 29.01], [-2.16, 3.75, 30.82], [-0.01, 4.97, 32.72], [-2.16, -1.2, 34.44], [-1.24, -0.51, 58.17], [-3.39, -0.51, 56.73], [-2.31, 1.36, 55.29], [-1.24, -0.51, 52.32], [-3.39, -0.51, 50.88], [-2.31, 1.36, 49.44], [-1.24, -0.51, 46.47], [-3.39, -0.51, 45.03], [-2.31, 1.36, 43.59], [-1.23, -0.51, 40.64], [-3.37, -0.51, 39.21], [-2.3, 1.35, 37.73], [-1.24, 3.22, 58.17], [-3.39, 3.22, 56.73], [-2.31, 5.09, 55.29], [-1.24, 3.22, 52.32], [-3.39, 3.22, 50.88], [-2.31, 5.09, 49.44], [-1.24, 3.22, 46.47], [-3.39, 3.22, 45.03], [-2.31, 5.09, 43.59], [-1.23, 3.21, 40.63], [-3.39, 3.21, 39.2], [-2.31, 5.06, 37.76], [-4.47, -2.37, 58.17], [-0.16, 1.36, 56.73], [-5.54, -0.51, 55.29], [-4.47, -2.37, 52.32], [-0.16, 1.36, 50.88], [-5.54, -0.51, 49.44], [-4.47, -2.37, 46.47], [-0.16, 1.36, 45.03], [-5.54, -0.51, 43.59], [-4.46, -2.38, 40.63], [-0.15, 1.36, 39.2], [-5.51, -0.49, 37.76], [-4.47, 1.36, 58.17], [-0.16, 5.09, 56.73], [-5.54, 3.22, 55.29], [-4.47, 1.36, 52.32], [-0.16, 5.09, 50.88], [-5.54, 3.22, 49.44], [-4.47, 1.36, 46.47], [-0.16, 5.09, 45.03], [-5.54, 3.22, 43.59], [-4.45, 1.36, 40.64], [-0.15, 5.08, 39.22], [-5.56, 3.23, 37.75]], "relaxed_positions_A": [[-4.3, 0.0, 6.63], [-2.15, 1.25, 8.39], [-4.3, 2.49, 10.24], [0.0, 0.0, 12.07], [-2.15, 1.24, 13.83], [-4.31, 2.49, 16.94], [0.0, 0.0, 18.7], [-2.15, 1.24, 20.54], [-4.31, 2.49, 22.39], [-2.15, 3.73, 24.15], [-2.15, 1.24, 27.25], [-4.31, 2.49, 29.01], [-4.33, -0.01, 30.85], [-2.16, 1.24, 32.66], [-4.28, 2.47, 34.44], [-6.45, 3.73, 6.63], [-4.3, -2.48, 8.39], [-6.45, -1.24, 10.24], [-2.15, 3.73, 12.07], [-4.31, -2.49, 13.83], [-6.46, -1.24, 16.94], [-2.15, 3.73, 18.7], [-4.31, -2.49, 20.54], [0.0, 2.49, 22.39], [-4.31, 0.0, 24.15], [-4.31, -2.49, 27.25], [0.0, 2.49, 29.01], [-6.44, 3.72, 30.85], [-4.31, 4.97, 32.7], [-0.04, 2.46, 34.43], [-2.14, 3.73, 6.63], [-6.45, 1.25, 8.39], [-2.15, -1.24, 10.24], [-4.31, 0.0, 12.07], [0.0, 4.97, 13.83], [-2.15, -1.24, 16.94], [-4.31, 0.0, 18.7], [0.0, 4.97, 20.54], [-2.15, -1.24, 22.39], [0.0, 0.0, 24.15], [-6.46, 1.24, 27.25], [-2.15, -1.24, 29.01], [-2.15, 3.75, 30.85], [-0.0, 4.97, 32.7], [-2.15, -1.2, 34.43], [-1.23, -0.51, 58.22], [-3.39, -0.51, 56.78], [-2.31, 1.36, 55.34], [-1.23, -0.51, 52.37], [-3.39, -0.51, 50.93], [-2.31, 1.36, 49.49], [-1.23, -0.51, 46.52], [-3.39, -0.51, 45.08], [-2.31, 1.36, 43.64], [-1.24, -0.51, 40.67], [-3.38, -0.51, 39.23], [-2.3, 1.35, 37.77], [-1.23, 3.22, 58.22], [-3.39, 3.22, 56.78], [-2.31, 5.09, 55.34], [-1.23, 3.22, 52.37], [-3.39, 3.22, 50.93], [-2.31, 5.08, 49.49], [-1.23, 3.22, 46.52], [-3.39, 3.22, 45.08], [-2.31, 5.08, 43.64], [-1.22, 3.21, 40.67], [-3.38, 3.22, 39.23], [-2.3, 5.06, 37.79], [-4.46, -2.37, 58.22], [-0.16, 1.36, 56.78], [-5.54, -0.51, 55.34], [-4.46, -2.37, 52.37], [-0.16, 1.36, 50.93], [-5.54, -0.51, 49.49], [-4.46, -2.37, 46.52], [-0.16, 1.36, 45.08], [-5.54, -0.51, 43.64], [-4.46, -2.37, 40.67], [-0.15, 1.36, 39.22], [-5.51, -0.49, 37.79], [-4.46, 1.36, 58.22], [-0.16, 5.09, 56.78], [-5.54, 3.22, 55.34], [-4.46, 1.36, 52.37], [-0.16, 5.08, 50.93], [-5.54, 3.22, 49.49], [-4.46, 1.36, 46.52], [-0.16, 5.08, 45.08], [-5.54, 3.22, 43.64], [-4.45, 1.37, 40.67], [-0.15, 5.09, 39.24], [-5.56, 3.23, 37.78]], "largest_force_eV_per_A": 0.026}, "notes_on_the_results": {"warnings": ["Spin–orbit coupling may close or invert Bi₂Te₂Se's gap, so its edges may be out by a few tenths of an eV.", "The comparison with measurements had no search of the whole zone, and took every spin–orbit shift from r²SCAN, so it doesn't test how the edges of Bi₂Te₂Se are found here."]}, "run_times": ["structure search with the learned potential PET-MAD and D3 (93 atoms): 148 s on 16 vCPUs (AMD EPYC).", "r²SCAN+rVV10 potentials and edges of a bulk crystal in our DFT code, 2 runs (3 to 5 atoms): 4 to 8 s each on 16 vCPUs (AMD EPYC).", "HSE06 band edges of a bulk crystal in our DFT code, 2 runs (3 to 5 atoms): 7 to 10 s each on 16 vCPUs (AMD EPYC, Intel Xeon).", "r²SCAN+rVV10 relaxation of a slab in our DFT code, 3 runs (45 to 93 atoms): 51 to 695 s each on 16 vCPUs (Intel Xeon).", "r²SCAN+rVV10 single point of a slab in our DFT code, 3 runs (45 to 93 atoms): 35 to 155 s each on 16 vCPUs (AMD EPYC, Intel Xeon).", "HSE06 band edges of Bi₂Te₂Se, at listed points and over the zone, in our DFT code (5 atoms): 17 s on 16 vCPUs (Intel Xeon).", "HSE06 band edges of Bi₂Te₂Se over the zone, without and with spin–orbit coupling, each started from r²SCAN, in our DFT code (5 atoms): 172 s on 16 vCPUs (Intel Xeon).", "HSE06 band edges of SnS₂, at listed points and over the zone, in our DFT code (3 atoms): 11 s on 16 vCPUs (AMD EPYC)."]}